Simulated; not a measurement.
{"property": "nucleation of a metal on a surface: a small cluster, flat against heaped", "metal": "Ti", "atoms": 2, "substrate": "Cu(100)", "series": ["Ti clusters on Cu(100), by the number of atoms", "Clusters of 2 atoms on Cu(100), by the metal", "Clusters of 2 Ti atoms, by the substrate"], "slab": "The slab was cut from the bulk crystal, and its lowest 32 atoms are held. Its cell has 80 atoms.", "method": "Plane-wave PAW DFT, with a dipole correction, a 3×3 k-mesh and 0.15 eV of Gaussian smearing, from which the energies are extrapolated to none. r²SCAN+rVV10 (cutoff 450 eV) chose the structures. RPBE (420 eV) and PBEsol (420 eV) relaxed those again wherever they give a value, with no wider search. Each of these has its own lattice constant. In the DFT code each final energy had a search for lower electronic states with collinear spins, which doesn't try every magnetic order. There is no spin–orbit, zero-point or thermal term, and no vibrations were calculated. The free atom is in each method's lowest state, which needn't be the real atom's.", "search": "The learned potentials PET-MAD-S v1.6.0 and PET-OMat-S v1.0.0 (with D3) relaxed 200 random, grown and altered starts, and any that split or came within 4.3 Å of its periodic image was dropped. r²SCAN+rVV10 at 450 eV on a 2×2 k-mesh shifted off Γ began to relax 3 of their low structures, and went on with 2, of which 1 had the full settings. A potential also chose some of the relaxations' steps, but every structure here ends on DFT's own forces (at most 0.06 eV/Å, or 0.08 in the other relaxed methods).", "definitions": "A cluster is heaped if an atom sits on top of others, or stands over 1.2 Å above one and clearly further from the slab, so an upright one counts. Any other is called flat, and can be tilted, puckered or even three-dimensional. Either may be a saddle. One under which a bond of the slab has parted counts apart, as reacted. Reactions, alloying and defects weren't searched for. But for their difference, the energies are of the lower of flat and heaped, and a positive binding is a gain.", "known_errors": "This method missed our own marks against measurements. In r²SCAN+rVV10, dimers' binding on metals had a median error of 47% (0.09 eV; always guessing the measured median gives 34%), too strong in 6 of 14, with the right sign in 10 of 11 changes over 0.1 eV. Lone atoms' binding, nearly all on metals, had a median error of 26% (0.53 eV; always guessing the measured median gives 15%), too strong in 21 of 26, with the right sign in 48 of 62 changes over 0.1 eV. Whether the flat cluster of six is the lower gave the observed wetting in 50 of 59 pairs, and wrongly said 'wets' in 9 and 'does not wet' in 0, while guessing that metals alone are wetted gets 50. No nitride, silica or passivated face was among these. A search of twice the effort from another seed, on 25 random pairs of this sort, ended over 0.1 eV lower for 8 of 129 structures and as much higher for 1 (by at most 1.2 eV, or 11% of that one's binding against free atoms). It found 6 forms that the first hadn't, and missed 3. With a denser mesh (and a metal one layer thicker) or a wider sheet, the binding per atom of 12 clusters of four against free atoms moved by at most 0.09 eV (2%). Heaped less flat moved by at most 0.11 eV (10% of its mean size), but for one case whose new search missed the lowest heap, by 2.0 eV.", "energies_eV": {"binding per atom, against lone adatoms": {"r²SCAN+rVV10": 0.32, "RPBE": 0.44, "PBEsol": 0.45}, "binding of the last atom, against a lone adatom": {"r²SCAN+rVV10": 0.63, "RPBE": 0.87, "PBEsol": 0.9}, "energy per atom over the bulk metal": {"r²SCAN+rVV10": 1.11, "RPBE": 1.3, "PBEsol": 1.24}, "binding per atom, against free atoms": {"r²SCAN+rVV10": 3.76, "RPBE": 3.52, "PBEsol": 4.58}}, "agreement_on_the_sign": {"binding per atom, against lone adatoms": "all 3 methods agree"}, "forms_not_found": {"heaped": "The potentials' search gave no heaped structure, so DFT tried none."}, "structures_in_r²SCAN+rVV10": {"surface_cell_ang": [[10.07, 0.0], [0.0, 10.07]], "flat": {"shape": "a line", "raised_atoms": 0, "distances_between_neighbours_ang": [2.52], "each_atom's_nearest_in_the_slab_ang": ["Cu 2.55, Cu 2.56, Cu 2.57, Cu 2.58", "Cu 2.55, Cu 2.56, Cu 2.57, Cu 2.58"], "heights_over_the_clean_slab's_highest_atom_but_H_ang": [1.83, 1.83], "largest_move_of_a_slab_atom_but_H_ang": 0.09, "bader_charge_e": 1.58, "atoms'_Hirshfeld_moments_muB": [1.9, 1.9], "moment_of_the_cell_muB": 4.2, "work_function_eV": 3.66, "binding_within_the_cluster_lifted_off_and_frozen_eV": 1.44, "binding_of_that_frozen_cluster_to_the_slab_eV": 6.09, "distance_to_its_periodic_image_ang": 7.6, "atoms_from_its_middle_ang": ["Ti -1.26 -0.01 0.00", "Ti 1.26 0.01 0.00"], "nearest_slab_atoms_ang": ["Cu 0.00 1.33 -1.78", "Cu 0.01 -1.33 -1.78", "Cu -2.54 -1.28 -1.83", "Cu 2.55 1.28 -1.83", "Cu -2.54 1.28 -1.83", "Cu 2.55 -1.28 -1.83"]}}, "lone_adatom": {"binding_against_the_free_atom_eV": {"r²SCAN+rVV10": 3.45, "RPBE": 3.08, "PBEsol": 4.13}, "in_r²SCAN+rVV10": {"each_atom's_nearest_in_the_slab_ang": ["Cu 2.51, Cu 2.52, Cu 2.53, Cu 2.54"], "heights_over_the_clean_slab's_highest_atom_but_H_ang": [1.76], "largest_move_of_a_slab_atom_but_H_ang": 0.06, "bader_charge_e": 0.95, "atoms'_Hirshfeld_moments_muB": [1.9], "moment_of_the_cell_muB": 2.3, "work_function_eV": 3.79}}, "free_atom's_unpaired_electrons": {"r²SCAN+rVV10": 4.0, "RPBE": 3.7, "PBEsol": 4.0}, "bulk_metal_cohesive_energy_eV": {"r²SCAN+rVV10": 4.87, "RPBE": 4.81, "PBEsol": 5.82}, "clean_slab_in_r²SCAN+rVV10": {"work_function_eV": 4.6}, "run_times": ["search for a cluster's structures on the learned potential PET-MAD-S v1.6.0, 2 runs (81 to 82 atoms): 179 to 595 s each on 8 vCPUs (AMD EPYC).", "search for a cluster's structures on the learned potential PET-OMat-S v1.0.0, 2 runs (81 to 82 atoms): 109 to 360 s each on 8 vCPUs (AMD EPYC).", "r²SCAN+rVV10 points of a first look at a cluster (first steps chosen on PET-MAD-S v1.6.0, corrected to them), in the DFT code, 2 runs (81 to 82 atoms): 612 to 1,012 s each on 8 vCPUs (AMD EPYC 9755).", "r²SCAN+rVV10 points of a first look at a cluster (first steps chosen on PET-OMat-S v1.0.0, corrected to them), in the DFT code, 3 runs (81 to 82 atoms): 496 to 737 s each on 8 vCPUs (AMD EPYC 9755, Intel Xeon).", "r²SCAN+rVV10 points that relax a cluster (first steps chosen on PET-OMat-S v1.0.0, corrected to them), in the DFT code, 2 runs (81 to 82 atoms): 2,392 to 3,334 s each on 8 vCPUs (AMD EPYC 9755).", "r²SCAN+rVV10 points that relax a cluster, with the search for lower states (first steps chosen on PET-OMat-S v1.0.0, corrected to them), in the DFT code, 2 runs (81 to 82 atoms): 1,906 to 4,653 s each on 16 vCPUs (AMD EPYC, Intel Xeon).", "RPBE points that relax a cluster, with the search for lower states (first steps chosen on PET-OMat-S v1.0.0, corrected to them), in the DFT code, 2 runs (81 to 82 atoms): 739 to 1,920 s each on 16 vCPUs (AMD EPYC, AMD EPYC 9755).", "PBEsol points that relax a cluster, with the search for lower states (first steps chosen on PET-OMat-S v1.0.0, corrected to them), in the DFT code, 2 runs (81 to 82 atoms): 775 to 1,362 s each on 16 vCPUs (AMD EPYC, Intel Xeon).", "r²SCAN+rVV10 single points of a cluster lifted off its slab, with the search for lower states, in the DFT code (2 atoms): 89 s on 8 vCPUs (AMD EPYC).", "r²SCAN+rVV10 relaxation of a bulk metal in the DFT code, 2 runs (1 to 2 atoms): 8 to 12 s each on 8 vCPUs (AMD EPYC).", "r²SCAN+rVV10 relaxation of a clean slab (80 atoms): 418 s on 16 vCPUs (AMD EPYC).", "test of whether clusters break a slab's bonds, on the learned potential PET-MAD-S v1.6.0 (84 atoms): 122 s on 4 vCPUs (AMD EPYC).", "test of whether clusters break a slab's bonds, on the learned potential PET-OMat-S v1.0.0 (84 atoms): 76 s on 4 vCPUs (AMD EPYC).", "RPBE relaxation of a bulk metal in the DFT code, 2 runs (1 to 2 atoms): 6 to 9 s each on 8 vCPUs (AMD EPYC).", "RPBE relaxation of a clean slab, 2 runs (80 atoms): 22 to 231 s each on 16 vCPUs (AMD EPYC).", "PBEsol relaxation of a bulk metal in the DFT code, 2 runs (1 to 2 atoms): 7 to 9 s each on 8 vCPUs (AMD EPYC).", "PBEsol relaxation of a clean slab, 2 runs (80 atoms): 21 to 212 s each on 16 vCPUs (AMD EPYC).", "r²SCAN+rVV10 single point of a clean slab, with the search for lower states, in the DFT code (80 atoms): 384 s on 16 vCPUs (AMD EPYC).", "r²SCAN+rVV10 states of a free atom in the DFT code (1 atoms): 146 s on 8 vCPUs (AMD EPYC).", "RPBE single point of a clean slab, with the search for lower states, in the DFT code (80 atoms): 235 s on 16 vCPUs (AMD EPYC).", "RPBE states of a free atom in the DFT code (1 atoms): 65 s on 8 vCPUs (AMD EPYC).", "PBEsol single point of a clean slab, with the search for lower states, in the DFT code (80 atoms): 212 s on 16 vCPUs (AMD EPYC).", "PBEsol states of a free atom in the DFT code (1 atoms): 24 s on 8 vCPUs (AMD EPYC)."]}